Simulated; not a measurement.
{"property": "nucleation of a metal on a surface: a small cluster, flat against heaped", "metal": "Al", "atoms": 5, "substrate": "Ta(110)", "series": ["Al clusters on Ta(110), by the number of atoms", "Clusters of 5 atoms on Ta(110), by the metal", "Clusters of 5 Al atoms, by the substrate"], "slab": "The slab was cut from the bulk crystal, and its lowest 48 atoms are held. Its cell has 96 atoms.", "method": "Plane-wave PAW DFT, with a dipole correction, a 3×3 k-mesh and 0.15 eV of Gaussian smearing, from which the energies are extrapolated to none. r²SCAN+rVV10 (cutoff 450 eV) chose the structures. RPBE (420 eV) and PBEsol (420 eV) relaxed those again wherever they give a value, with no wider search. Each of these has its own lattice constant. In the DFT code each final energy had a search for lower electronic states with collinear spins, which doesn't try every magnetic order. There is no spin–orbit, zero-point or thermal term, and no vibrations were calculated. The free atom is in each method's lowest state, which needn't be the real atom's.", "search": "The learned potentials PET-MAD-S v1.6.0 and PET-OMat-S v1.0.0 (with D3) relaxed 200 random, grown and altered starts, and any that split or came within 4.3 Å of its periodic image was dropped. r²SCAN+rVV10 at 450 eV on a 2×2 k-mesh shifted off Γ began to relax 15 of their low structures, and went on with 5, of which 2 had the full settings. A potential also chose some of the relaxations' steps, but every structure here ends on DFT's own forces (at most 0.06 eV/Å, or 0.08 in the other relaxed methods).", "definitions": "A cluster is heaped if an atom sits on top of others, or stands over 1.2 Å above one and clearly further from the slab, so an upright one counts. Any other is called flat, and can be tilted, puckered or even three-dimensional. Either may be a saddle. One under which a bond of the slab has parted counts apart, as reacted. Reactions, alloying and defects weren't searched for. But for their difference, the energies are of the lower of flat and heaped, and a positive binding is a gain.", "known_errors": "This method missed our own marks against measurements. In r²SCAN+rVV10, dimers' binding on metals had a median error of 47% (0.09 eV; always guessing the measured median gives 34%), too strong in 6 of 14, with the right sign in 10 of 11 changes over 0.1 eV. Lone atoms' binding, nearly all on metals, had a median error of 26% (0.53 eV; always guessing the measured median gives 15%), too strong in 21 of 26, with the right sign in 48 of 62 changes over 0.1 eV. Whether the flat cluster of six is the lower gave the observed wetting in 50 of 59 pairs, and wrongly said 'wets' in 9 and 'does not wet' in 0, while guessing that metals alone are wetted gets 50. No nitride, silica or passivated face was among these. A search of twice the effort from another seed, on 25 random pairs of this sort, ended over 0.1 eV lower for 8 of 129 structures and as much higher for 1 (by at most 1.2 eV, or 11% of that one's binding against free atoms). It found 6 forms that the first hadn't, and missed 3. With a denser mesh (and a metal one layer thicker) or a wider sheet, the binding per atom of 12 clusters of four against free atoms moved by at most 0.09 eV (2%). Heaped less flat moved by at most 0.11 eV (10% of its mean size), but for one case whose new search missed the lowest heap, by 2.0 eV.", "energies_eV": {"heaped less flat, for the whole cluster (positive if flat is lower)": {"r²SCAN+rVV10": 0.49, "RPBE": 0.31, "PBEsol": 0.48}, "binding per atom, against lone adatoms": {"r²SCAN+rVV10": 0.34, "RPBE": 0.32, "PBEsol": 0.39}, "binding of the last atom, against a lone adatom": {"r²SCAN+rVV10": 0.44, "RPBE": 0.42, "PBEsol": 0.52}, "energy per atom over the bulk metal": {"r²SCAN+rVV10": -0.57, "RPBE": -0.47, "PBEsol": -0.46}, "binding per atom, against free atoms": {"r²SCAN+rVV10": 4.31, "RPBE": 3.62, "PBEsol": 4.27}, "binding against two clusters, of 3 and 2 atoms": {"r²SCAN+rVV10": 0.67, "RPBE": 0.61, "PBEsol": 0.74}}, "agreement_on_the_sign": {"heaped less flat, for the whole cluster (positive if flat is lower)": "all 3 methods agree", "binding per atom, against lone adatoms": "all 3 methods agree"}, "structures_in_r²SCAN+rVV10": {"surface_cell_ang": [[11.41, -8.07], [7.61, 10.76]], "flat": {"shape": "planar", "raised_atoms": 0, "distances_between_neighbours_ang": [2.6, 2.65, 2.72, 2.73, 2.73, 2.91, 3.25], "each_atom's_nearest_in_the_slab_ang": ["Ta 2.77, Ta 2.80, Ta 2.93", "Ta 2.68, Ta 2.75, Ta 3.03", "Ta 2.66, Ta 2.70, Ta 3.02", "Ta 2.68, Ta 2.81, Ta 2.85", "Ta 2.69, Ta 2.75, Ta 2.98, Ta 3.02"], "heights_over_the_clean_slab's_highest_atom_but_H_ang": [2.15, 2.11, 2.08, 2.11, 2.04], "largest_move_of_a_slab_atom_but_H_ang": 0.2, "bader_charge_e": 0.05, "atoms'_Hirshfeld_moments_muB": [0.0, 0.0, 0.0, 0.0, 0.0], "moment_of_the_cell_muB": 0.0, "work_function_eV": 4.68, "binding_within_the_cluster_lifted_off_and_frozen_eV": 8.76, "binding_of_that_frozen_cluster_to_the_slab_eV": 12.8, "distance_to_its_periodic_image_ang": 8.7, "atoms_from_its_middle_ang": ["Al -0.14 -1.12 0.05", "Al -1.17 1.41 0.01", "Al 2.50 -0.90 -0.02", "Al -2.74 -1.04 0.01", "Al 1.55 1.65 -0.06"], "nearest_slab_atoms_ang": ["Ta 3.52 0.55 -2.00", "Ta -2.30 0.41 -2.19", "Ta 0.59 0.36 -2.21", "Ta 1.49 -2.42 -2.02", "Ta 2.56 3.22 -2.08", "Ta -0.29 3.12 -1.96", "Ta -1.37 -2.44 -2.06", "Ta -4.21 -2.29 -2.04", "Ta 4.34 -2.22 -2.01", "Ta -3.16 3.09 -2.03"]}, "heaped": {"shape": "three-dimensional", "raised_atoms": 1, "distances_between_neighbours_ang": [2.58, 2.58, 2.64, 2.64, 2.75, 2.75, 2.75, 2.75], "each_atom's_nearest_in_the_slab_ang": ["Ta 2.66, Ta 2.76, Ta 3.04, Ta 3.05", "Ta 2.66, Ta 2.76, Ta 3.04, Ta 3.04", "Ta 2.74, Ta 2.74, Ta 2.94", "Ta 2.74, Ta 2.74, Ta 2.94", "Ta 3.82"], "heights_over_the_clean_slab's_highest_atom_but_H_ang": [2.06, 2.06, 2.15, 2.15, 3.85], "largest_move_of_a_slab_atom_but_H_ang": 0.19, "atoms'_Hirshfeld_moments_muB": [0.0, 0.0, 0.0, 0.0, 0.0], "moment_of_the_cell_muB": 0.0, "work_function_eV": 4.72, "binding_within_the_cluster_lifted_off_and_frozen_eV": 9.06, "binding_of_that_frozen_cluster_to_the_slab_eV": 12.01, "distance_to_its_periodic_image_ang": 9.5, "atoms_from_its_middle_ang": ["Al -1.08 -1.52 -0.39", "Al 1.08 1.52 -0.39", "Al -1.65 1.17 -0.30", "Al 1.65 -1.17 -0.30", "Al 0.00 0.00 1.39"], "nearest_slab_atoms_ang": ["Ta -2.01 -2.84 -2.51", "Ta 2.01 2.84 -2.51", "Ta -2.92 -0.12 -2.37", "Ta 0.86 -2.79 -2.37", "Ta -0.86 2.79 -2.37", "Ta 2.92 0.12 -2.37", "Ta 0.00 0.00 -2.43", "Ta 3.72 -2.63 -2.36", "Ta -3.72 2.63 -2.36"]}}, "lone_adatom": {"binding_against_the_free_atom_eV": {"r²SCAN+rVV10": 3.97, "RPBE": 3.3, "PBEsol": 3.89}, "in_r²SCAN+rVV10": {"each_atom's_nearest_in_the_slab_ang": ["Ta 2.61, Ta 2.61, Ta 2.94, Ta 2.94"], "heights_over_the_clean_slab's_highest_atom_but_H_ang": [1.88], "largest_move_of_a_slab_atom_but_H_ang": 0.15, "bader_charge_e": 0.15, "atoms'_Hirshfeld_moments_muB": [0.0], "moment_of_the_cell_muB": 0.0, "work_function_eV": 4.83}}, "free_atom's_unpaired_electrons": {"r²SCAN+rVV10": 1.0, "RPBE": 1.0, "PBEsol": 1.0}, "bulk_metal_cohesive_energy_eV": {"r²SCAN+rVV10": 3.74, "RPBE": 3.16, "PBEsol": 3.81}, "clean_slab_in_r²SCAN+rVV10": {"work_function_eV": 4.99}, "other_runs": "Those of the lone adatom, the clean slab and the other references are in this pair's record of two atoms, and each smaller cluster's in its own.", "run_times": ["search for a cluster's structures on the learned potential PET-MAD-S v1.6.0 (101 atoms): 257 s on 8 vCPUs (AMD EPYC).", "search for a cluster's structures on the learned potential PET-OMat-S v1.0.0 (101 atoms): 211 s on 8 vCPUs (AMD EPYC).", "r²SCAN+rVV10 points of a first look at a cluster (first steps chosen on PET-MAD-S v1.6.0, corrected to them), in the DFT code, 7 runs (101 atoms): 272 to 791 s each on 8 vCPUs (AMD EPYC, Intel Xeon).", "r²SCAN+rVV10 points of a first look at a cluster (first steps chosen on PET-OMat-S v1.0.0, corrected to them), in the DFT code, 8 runs (101 atoms): 256 to 756 s each on 8 vCPUs (AMD EPYC, Intel Xeon).", "r²SCAN+rVV10 points that relax a cluster (first steps chosen on PET-OMat-S v1.0.0, corrected to them), in the DFT code (101 atoms): 871 s on 8 vCPUs (AMD EPYC).", "r²SCAN+rVV10 points that relax a cluster, with the search for lower states (first steps chosen on PET-OMat-S v1.0.0, corrected to them), in the DFT code, 2 runs (101 atoms): 1,893 to 2,997 s each on 32 vCPUs (Intel Xeon).", "RPBE points that relax a cluster, with the search for lower states (first steps chosen on PET-OMat-S v1.0.0, corrected to them), in the DFT code, 2 runs (101 atoms): 547 to 1,103 s each on 32 vCPUs (Intel Xeon).", "PBEsol points that relax a cluster, with the search for lower states (first steps chosen on PET-OMat-S v1.0.0, corrected to them), in the DFT code, 2 runs (101 atoms): 418 to 1,193 s each on 32 vCPUs (AMD EPYC, Intel Xeon).", "r²SCAN+rVV10 single points of a cluster lifted off its slab, with the search for lower states, in the DFT code, 2 runs (5 atoms): 127 to 245 s each on 8 vCPUs (AMD EPYC, AMD EPYC 9755)."]}